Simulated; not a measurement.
{"material": "Fd-3m Gd₂Ti₂O₇(110) on Fd-3m Ge(110)", "family": "junctions of semiconductors and insulators", "design": {"substrate": "Ge", "film": "Gd2Ti2O7", "fit": 1}, "method": "One abrupt interface between two stoichiometric slabs in vacuum, at 0 K, with the film strained to the substrate. Indices are on the axes of each space group's standard setting. Each crystal was relaxed beforehand in r²SCAN+rVV10 in VASP. The learned potential PET-MAD ranked its faces and endings, and with D3 chose the arrangement, and but for magnetic metals and some other magnets set the film's thinning and inner displacements and each slab's far face, which DFT holds as they are. r²SCAN+rVV10 in our DFT code (PAW, 480 eV, dipole correction) relaxed up to 6 Å on each side of the interface, and the same atoms of each slab alone, for up to three pairs of endings. The values are those of the pair with the highest work of separation less the cost of its two cuts, which is the potential's less what the bare slabs gain in DFT. Band edges are those of the unstrained bulk crystals in HSE06, plus any spin–orbit shift from r²SCAN in VASP, lined up by the atoms' potentials in each slab's middle, and followed to the interface along any field there.", "check_against_measurements": {"summary": "The valence offsets were compared with published measurements on 103 pairs, whatever face was measured, and the conduction offsets on 40, many of them derived from measured gaps. They were 0.91 and 0.93 eV off (root mean square). Half of the valence offsets were within 0.38 eV, but 19 missed by over 1 eV, and the worst by 3.9 eV. Sorted afterwards, those with a face that is said to be made neutral by a partly filled plane, or with a warning of a field, did no better than predicting no change, and those with a gap of over 6 eV were about 1.2 eV off. The work and the dipole are unchecked. About a fifth of the library was added after this comparison: most of its magnets, ordered alloys and semimetals, every crystal of over 24 atoms, and those with Pr, Nd or a noble gas.", "properties": {"valence offset": {"bar": "missed, with a mean error in a change of 0.92 eV, against a bar of 0.35 and 1.76 for predicting no change", "least_change_taken_as_resolved": "0.95 eV"}, "conduction offset": {"bar": "missed, with a mean error in a change of 0.70 eV, against a bar of 0.35 and 1.42 for predicting no change", "least_change_taken_as_resolved": "0.95 eV"}}}, "known_limit": "Where our DFT code holds a lanthanide's 4f shell in the core, it uses pslibrary's PAW files with an added f projector. That projector was set by agreement with VASP, so a repeat in VASP isn't wholly independent. Our DFT code often warns that a k-mesh, which is shifted off Γ, lacks the crystal's symmetry. For 107 bulk crystals with that warning, the HSE06 gaps were within 0.1 eV of VASP's. Its effect on the slabs is untested.", "warnings": ["The 4f electrons of Gd are held in the core, as for a trivalent atom, by pslibrary's PAW files with an added f projector that was set by agreement with VASP.", "Nothing tests how far the two crystals would react in time, or whether this interface could be grown. Other faces, endings or oxygen contents can give very different values."], "caution": "Some of these results are doubtful; see the notes after them.", "substrate": {"formula": "Ge", "space_group": "Fd-3m", "lattice_lengths_A": [5.658, 5.658, 5.658], "face": "(110)", "cells_in_the_ending": 1, "outer_planes_before_relaxing": "Ge₂, Ge₂ at 2.0 Å", "hse06_gap_eV": 0.67, "r2scan_rvv10_gap_without_spin_orbit_coupling_eV": 0.44, "spin_orbit_coupling_included": true, "bare_ionisation_energy_eV": 4.54, "bare_electron_affinity_eV": 3.87}, "film": {"formula": "Gd2Ti2O7", "space_group": "Fd-3m", "lattice_lengths_A": [10.132, 10.132, 10.132], "face": "(110)", "cells_in_the_ending": 1, "outer_planes_before_relaxing": "O₂, GdTi at 0.3 Å, O₂ at 0.7 Å, Gd₂Ti₂O₆ at 2.1 Å (the cut goes through a plane of O₄, and leaves it partly filled, with O₂)", "on_the_relaxed_bare_face": "each element's outermost atom lies at a depth of 0.0 Å for O, 0.3 Å for Gd and 0.4 Å for Ti", "note": "The lattice lengths are the unstrained crystal's, and the bare levels the strained film's.", "hse06_gap_eV": 4.49, "r2scan_rvv10_gap_without_spin_orbit_coupling_eV": 3.29, "spin_orbit_coupling_included": true, "bare_ionisation_energy_eV": 6.82, "bare_electron_affinity_eV": 2.33}, "fit": "1 cell of Gd₂Ti₂O₇(110) on 3 of Ge(110), with [1-10] along [1-1-2], in 67.9 Å² and 204 atoms; the film is strained by −3.3% and −3.3% in the plane and +2.8% along its normal", "values": {"valence_offset_eV": -3.67, "conduction_offset_eV": 0.15, "work_of_separation_J_per_m2": 0.79, "shortest_distance_across_A": 1.92, "interface_dipole_eV": -1.38, "alignment": "straddling (type I), with the lower conduction edge in Ge and the higher valence edge in Ge"}, "standard_errors": {}, "definitions": {"valence_offset_eV": "The film's valence edge less the substrate's.", "conduction_offset_eV": "The film's conduction edge less the substrate's.", "work_of_separation_J_per_m2": "The energy to part the interface into two relaxed slabs, with the film still strained.", "shortest_distance_across_A": "The shortest distance between an atom of the substrate and one of the film.", "interface_dipole_eV": "How far joining raises the film's levels against the substrate's, from where a common vacuum level puts them."}, "search": ["the learned potential PET-MAD, with D3's dispersion, relaxed 32 placings, and has a work of separation of 0.91 J/m² for this one", "Ge ends, before relaxing and in one cell of its face, in Ge₂, Ge₂ at 2.0 Å", "Gd₂Ti₂O₇ ends, before relaxing and in one cell of its face, in O₂, GdTi at 0.3 Å, O₂ at 0.7 Å, Gd₂Ti₂O₆ at 2.1 Å (the cut goes through a plane of O₄, and leaves it partly filled, with O₂)", "the far face of Ge, away from the interface, is capped with hydrogen, which the count of atoms includes", "the potential has no spin, and was given Y in place of Gd"], "other_endings": [], "bonding": "shortest distance across 1.92 Å (O–Ge, the film's atom first); contacts within 1.17 times their covalent radii and 0.7 Å of both atoms' shortest: O–Ge 2.9 per nm² at 1.92–1.93 Å, Ti–Ge 1.5 per nm² at 2.70 Å, Gd–Ge 1.5 per nm² at 2.86 Å", "structure": {"cell_A": [[4.001, 5.658, 0.0], [-8.002, 5.658, 0.0], [0.0, 0.0, 60.48]], "symbols": "Ge Ge Ge Ge Ge Ge Ge Ge Ge Ge Ge Ge Ge Ge Ge Ge Ge Ge Ge Ge Ge Ge H H Ge Ge Ge Ge Ge Ge Ge Ge Ge Ge Ge Ge Ge Ge Ge Ge Ge Ge Ge Ge Ge Ge H H Ge Ge Ge Ge Ge Ge Ge Ge Ge Ge Ge Ge Ge Ge Ge Ge Ge Ge Ge Ge Ge Ge H H O O Gd Ti O O Gd Gd Ti Ti O O O O O O O O O O Gd Gd Ti Ti O O O O Gd Gd Ti Ti O O O O O O O O O O Gd Gd Ti Ti O O O O Gd Gd Ti Ti O O O O O O O O O O Gd Gd Ti Ti O O O O Gd Gd Ti Ti O O O O O O O O O O Gd Gd Ti Ti O O O O Gd Gd Ti Ti O O O O O O O O O O Gd Gd Ti Ti O O O O Gd Gd Ti Ti O O O O O O O O Gd Ti O O", "substrate_atoms": 72, "positions_from_the_learned_potential_A": [[-2.0, 9.89, 8.72], [-4.0, 8.51, 8.72], [-4.0, 7.08, 10.69], [-2.0, 5.66, 10.69], [-6.0, 4.25, 12.69], [-4.0, 8.49, 12.69], [-4.0, 7.07, 14.69], [-6.0, 5.66, 14.69], [-6.0, 4.24, 16.69], [-4.0, 8.49, 16.69], [-4.0, 7.07, 18.69], [-2.0, 5.66, 18.69], [-6.0, 4.24, 20.69], [-4.0, 8.49, 20.69], [-4.0, 7.07, 22.69], [-6.0, 5.66, 22.69], [-5.98, 4.27, 24.74], [-3.99, 8.5, 24.74], [-3.96, 7.17, 26.81], [-2.04, 5.64, 26.65], [-5.91, 4.27, 28.63], [-4.05, 8.68, 28.84], [-6.0, 5.14, 7.47], [-3.99, 7.6, 7.48], [2.0, 4.23, 8.72], [0.0, 2.85, 8.72], [0.0, 1.42, 10.69], [-6.0, 5.66, 10.69], [2.0, 4.25, 12.69], [0.0, 2.83, 12.69], [0.0, 1.41, 14.69], [2.0, 5.66, 14.69], [2.0, 4.24, 16.69], [0.0, 2.83, 16.69], [0.0, 1.41, 18.69], [-6.0, 5.66, 18.69], [2.0, 4.24, 20.69], [0.0, 2.83, 20.69], [0.0, 1.41, 22.69], [2.0, 5.66, 22.69], [2.0, 4.25, 24.73], [-0.01, 2.82, 24.71], [-0.05, 1.37, 26.71], [-5.96, 5.78, 26.7], [1.94, 4.55, 29.21], [0.11, 3.13, 28.36], [2.0, 5.14, 7.47], [0.01, 1.94, 7.48], [-2.0, 4.23, 8.72], [-4.0, 2.85, 8.72], [0.0, 7.08, 10.69], [2.0, 5.66, 10.69], [-2.0, 4.25, 12.69], [-4.0, 2.83, 12.69], [-0.0, 7.07, 14.69], [-2.0, 5.66, 14.69], [-2.0, 4.24, 16.69], [-4.0, 2.83, 16.69], [-0.0, 7.07, 18.69], [2.0, 5.66, 18.69], [-2.0, 4.24, 20.69], [-4.0, 2.83, 20.69], [-0.0, 7.07, 22.69], [-2.0, 5.66, 22.69], [-2.02, 4.23, 24.66], [-0.0, 8.47, 24.67], [-0.02, 6.99, 26.6], [1.96, 5.53, 26.85], [-2.06, 4.1, 28.53], [-0.03, 8.25, 28.62], [-2.0, 5.14, 7.47], [0.01, 7.6, 7.48], [-1.38, 2.16, 53.0], [0.41, 4.7, 53.01], [2.71, 5.41, 52.7], [0.32, 2.86, 52.63], [-5.67, 8.77, 52.44], [-7.25, 6.54, 52.44], [-0.44, 5.52, 51.02], [-2.44, 2.69, 51.02], [-4.62, 8.37, 50.95], [-6.52, 5.68, 50.95], [1.76, 6.08, 50.95], [-2.42, 4.8, 51.02], [-4.83, 6.5, 51.07], [-3.6, 9.88, 51.46], [-0.11, 3.16, 50.9], [-0.68, 7.81, 51.07], [-5.62, 8.94, 49.52], [-3.29, 7.89, 49.53], [-5.62, 4.58, 49.53], [-7.4, 6.42, 49.52], [-3.49, 5.55, 49.34], [2.38, 5.64, 48.95], [0.49, 2.74, 49.01], [-1.42, 8.33, 49.45], [-1.29, 2.28, 48.78], [-3.65, 3.13, 48.83], [-1.27, 6.51, 48.84], [0.33, 4.57, 48.78], [-6.42, 5.44, 47.35], [-4.36, 8.35, 47.35], [-2.56, 2.77, 47.32], [-0.56, 5.6, 47.32], [-4.41, 6.2, 47.37], [-4.5, 10.51, 47.29], [1.15, 6.51, 47.3], [-2.14, 4.6, 47.32], [-2.11, 8.82, 47.31], [1.2, 2.23, 47.36], [-3.67, 3.19, 45.84], [-1.33, 2.28, 45.84], [0.31, 4.61, 45.84], [-1.31, 6.51, 45.84], [2.5, 5.56, 45.5], [-3.51, 5.56, 45.5], [-1.5, 8.39, 45.5], [0.5, 2.73, 45.5], [-3.33, 7.94, 45.16], [-5.67, 8.84, 45.16], [-7.32, 6.51, 45.16], [-5.69, 4.61, 45.16], [-0.5, 5.56, 43.66], [-2.5, 2.73, 43.66], [-4.5, 8.39, 43.66], [-6.5, 5.56, 43.66], [1.54, 6.24, 43.66], [-2.54, 4.88, 43.66], [-4.85, 6.51, 43.66], [-4.16, 10.27, 43.66], [-0.14, 3.19, 43.66], [-0.86, 7.93, 43.66], [-5.67, 8.84, 42.16], [-3.33, 7.94, 42.16], [-5.69, 4.61, 42.16], [-7.31, 6.51, 42.16], [-3.5, 5.56, 41.82], [2.5, 5.56, 41.82], [0.5, 2.73, 41.82], [-1.5, 8.39, 41.82], [-1.33, 2.28, 41.48], [-3.67, 3.18, 41.48], [-1.31, 6.51, 41.48], [0.31, 4.61, 41.48], [-6.5, 5.56, 39.98], [-4.5, 8.39, 39.98], [-2.5, 2.73, 39.98], [-0.5, 5.56, 39.98], [-4.46, 6.24, 39.98], [-4.54, 10.54, 39.98], [1.15, 6.51, 39.98], [-2.16, 4.61, 39.98], [-2.14, 8.85, 39.98], [1.14, 2.27, 39.98], [-3.67, 3.19, 38.48], [-1.33, 2.28, 38.48], [0.31, 4.61, 38.48], [-1.31, 6.51, 38.48], [2.5, 5.56, 38.14], [-3.51, 5.56, 38.14], [-1.5, 8.39, 38.14], [0.5, 2.73, 38.14], [-3.33, 7.94, 37.8], [-5.67, 8.84, 37.8], [-7.32, 6.51, 37.8], [-5.69, 4.61, 37.8], [-0.44, 5.46, 36.39], [-2.39, 2.71, 36.38], [-4.54, 8.42, 36.36], [-6.55, 5.59, 36.36], [1.57, 6.22, 36.28], [-2.51, 4.87, 36.34], [-4.86, 6.52, 36.32], [-4.15, 10.26, 36.3], [-0.11, 3.17, 36.33], [-0.84, 7.9, 36.26], [-5.64, 8.8, 34.79], [-3.3, 7.95, 34.83], [-5.69, 4.58, 34.82], [-7.26, 6.49, 34.79], [-3.63, 5.64, 34.67], [2.53, 5.55, 34.36], [0.62, 2.64, 34.24], [-1.53, 8.41, 34.6], [-1.29, 2.23, 34.16], [-3.6, 3.31, 34.18], [-1.42, 6.42, 34.11], [0.38, 4.59, 34.14], [-6.46, 5.53, 32.64], [-4.47, 8.36, 32.68], [-2.55, 2.71, 32.83], [-0.47, 5.61, 32.81], [-4.28, 6.11, 32.65], [-4.46, 10.48, 32.62], [1.14, 6.54, 32.58], [-1.55, 4.19, 32.19], [-2.16, 8.83, 32.65], [1.3, 2.16, 32.58], [-3.78, 3.24, 31.44], [-1.32, 6.55, 31.29], [-3.24, 5.39, 30.89], [-1.46, 8.33, 30.99], [-3.53, 7.82, 30.43], [-5.67, 4.84, 30.4]], "relaxed_positions_A": [[-2.0, 9.89, 8.72], [-4.0, 8.51, 8.72], [-4.0, 7.08, 10.69], [-2.0, 5.66, 10.69], [-6.0, 4.25, 12.69], [-4.0, 8.49, 12.69], [-4.0, 7.07, 14.69], [-6.0, 5.66, 14.69], [-6.0, 4.24, 16.69], [-4.0, 8.49, 16.69], [-4.0, 7.07, 18.69], [-2.0, 5.66, 18.69], [-6.0, 4.24, 20.69], [-4.0, 8.49, 20.69], [-4.0, 7.07, 22.69], [-6.0, 5.66, 22.69], [-5.97, 4.25, 24.71], [-3.99, 8.49, 24.73], [-3.94, 7.12, 26.78], [-2.02, 5.6, 26.6], [-5.87, 4.21, 28.52], [-4.02, 8.67, 28.77], [-6.0, 5.14, 7.47], [-3.99, 7.6, 7.48], [2.0, 4.23, 8.72], [0.0, 2.85, 8.72], [0.0, 1.42, 10.69], [-6.0, 5.66, 10.69], [2.0, 4.25, 12.69], [0.0, 2.83, 12.69], [0.0, 1.41, 14.69], [2.0, 5.66, 14.69], [2.0, 4.24, 16.69], [0.0, 2.83, 16.69], [0.0, 1.41, 18.69], [-6.0, 5.66, 18.69], [2.0, 4.24, 20.69], [0.0, 2.83, 20.69], [0.0, 1.41, 22.69], [2.0, 5.66, 22.69], [2.01, 4.24, 24.72], [-0.0, 2.82, 24.71], [-0.03, 1.34, 26.71], [-5.95, 5.76, 26.65], [1.96, 4.52, 29.15], [0.11, 3.16, 28.29], [2.0, 5.14, 7.47], [0.01, 1.94, 7.48], [-2.0, 4.23, 8.72], [-4.0, 2.85, 8.72], [0.0, 7.08, 10.69], [2.0, 5.66, 10.69], [-2.0, 4.25, 12.69], [-4.0, 2.83, 12.69], [0.0, 7.07, 14.69], [-2.0, 5.66, 14.69], [-2.0, 4.24, 16.69], [-4.0, 2.83, 16.69], [0.0, 7.07, 18.69], [2.0, 5.66, 18.69], [-2.0, 4.24, 20.69], [-4.0, 2.83, 20.69], [0.0, 7.07, 22.69], [-2.0, 5.66, 22.69], [-2.02, 4.21, 24.64], [0.0, 8.45, 24.67], [-0.03, 6.98, 26.61], [1.96, 5.56, 26.8], [-2.03, 4.14, 28.55], [0.02, 8.24, 28.65], [-2.0, 5.14, 7.47], [0.01, 7.6, 7.48], [-1.4, 2.2, 53.05], [0.39, 4.73, 53.05], [2.7, 5.45, 52.74], [0.31, 2.9, 52.67], [-5.69, 8.81, 52.48], [-7.26, 6.58, 52.48], [-0.45, 5.56, 51.06], [-2.46, 2.72, 51.06], [-4.63, 8.41, 50.99], [-6.53, 5.72, 50.99], [1.74, 6.12, 50.99], [-2.44, 4.84, 51.06], [-4.85, 6.54, 51.12], [-3.62, 9.91, 51.5], [-0.13, 3.2, 50.94], [-0.69, 7.84, 51.11], [-5.63, 8.98, 49.57], [-3.3, 7.93, 49.57], [-5.64, 4.62, 49.58], [-7.41, 6.46, 49.56], [-3.5, 5.59, 49.38], [2.37, 5.68, 48.99], [0.48, 2.78, 49.05], [-1.43, 8.37, 49.5], [-1.31, 2.32, 48.82], [-3.66, 3.17, 48.88], [-1.28, 6.54, 48.88], [0.31, 4.61, 48.82], [-6.43, 5.48, 47.39], [-4.37, 8.39, 47.39], [-2.58, 2.81, 47.36], [-0.58, 5.64, 47.36], [-4.43, 6.24, 47.42], [-4.51, 10.54, 47.33], [1.14, 6.55, 47.34], [-2.15, 4.63, 47.37], [-2.13, 8.86, 47.35], [1.19, 2.27, 47.4], [-3.69, 3.22, 45.88], [-1.35, 2.32, 45.88], [0.29, 4.64, 45.88], [-1.33, 6.55, 45.88], [2.48, 5.6, 45.54], [-3.52, 5.6, 45.54], [-1.52, 8.43, 45.54], [0.49, 2.77, 45.54], [-3.35, 7.97, 45.2], [-5.69, 8.88, 45.21], [-7.33, 6.55, 45.2], [-5.71, 4.65, 45.2], [-0.52, 5.6, 43.7], [-2.52, 2.77, 43.7], [-4.52, 8.43, 43.7], [-6.52, 5.6, 43.7], [1.52, 6.28, 43.7], [-2.56, 4.92, 43.7], [-4.87, 6.55, 43.7], [-4.17, 10.31, 43.7], [-0.16, 3.23, 43.7], [-0.88, 7.96, 43.7], [-5.69, 8.88, 42.2], [-3.35, 7.97, 42.2], [-5.71, 4.64, 42.2], [-7.33, 6.55, 42.2], [-3.52, 5.6, 41.86], [2.48, 5.6, 41.86], [0.48, 2.77, 41.86], [-1.52, 8.43, 41.86], [-1.35, 2.32, 41.52], [-3.69, 3.22, 41.53], [-1.33, 6.55, 41.52], [0.29, 4.65, 41.52], [-6.52, 5.6, 40.02], [-4.52, 8.43, 40.02], [-2.52, 2.77, 40.02], [-0.52, 5.6, 40.02], [-4.48, 6.28, 40.02], [-4.56, 10.58, 40.02], [1.13, 6.55, 40.02], [-2.17, 4.65, 40.02], [-2.16, 8.89, 40.02], [1.12, 2.31, 40.02], [-3.69, 3.22, 38.52], [-1.35, 2.32, 38.52], [0.29, 4.64, 38.52], [-1.33, 6.55, 38.52], [2.48, 5.6, 38.18], [-3.52, 5.6, 38.18], [-1.52, 8.43, 38.18], [0.49, 2.77, 38.18], [-3.35, 7.97, 37.84], [-5.69, 8.88, 37.85], [-7.33, 6.55, 37.84], [-5.71, 4.65, 37.84], [-0.45, 5.51, 36.34], [-2.41, 2.74, 36.34], [-4.56, 8.46, 36.37], [-6.57, 5.63, 36.37], [1.58, 6.24, 36.29], [-2.54, 4.91, 36.36], [-4.89, 6.57, 36.37], [-4.16, 10.29, 36.35], [-0.11, 3.2, 36.38], [-0.88, 7.95, 36.31], [-5.64, 8.84, 34.81], [-3.33, 7.99, 34.84], [-5.72, 4.59, 34.91], [-7.27, 6.55, 34.85], [-3.68, 5.67, 34.66], [2.56, 5.59, 34.36], [0.6, 2.67, 34.26], [-1.54, 8.46, 34.57], [-1.29, 2.28, 34.2], [-3.62, 3.31, 34.21], [-1.41, 6.46, 34.14], [0.38, 4.63, 34.18], [-6.48, 5.57, 32.36], [-4.45, 8.4, 32.67], [-2.57, 2.75, 32.81], [-0.47, 5.65, 32.82], [-4.31, 6.13, 32.62], [-4.48, 10.53, 32.56], [1.16, 6.57, 32.62], [-1.56, 4.24, 32.23], [-2.13, 8.88, 32.65], [1.27, 2.21, 32.59], [-3.78, 3.28, 31.49], [-1.3, 6.59, 31.32], [-3.19, 5.4, 30.84], [-1.48, 8.35, 30.89], [-3.48, 7.85, 30.42], [-5.66, 4.84, 30.33]], "largest_force_eV_per_A": 0.045}, "notes_on_the_results": {"warnings": ["Alone, the slab of Ge has states deep in its gap, as a face that isn't fully reconstructed does. Its bare levels, the dipole and the work may therefore be far from a real surface's, and so may the line-up where the crystals hardly bond.", "In the slab of Gd₂Ti₂O₇, the elements' potentials have shifted from the bulk's by amounts that differ by 0.37 eV, and their mean places its edges.", "Gd₂Ti₂O₇'s bare levels, and so the dipole, are those of its partly filled plane, and may be far from a real surface's. So may the line-up, where the crystals hardly bond."]}, "run_times": ["structure search with the learned potential PET-MAD and D3 (204 atoms): 558 s on 16 vCPUs (AMD EPYC).", "r²SCAN+rVV10 potentials and edges of a bulk crystal in our DFT code (2 atoms): 3 s on 16 vCPUs (AMD EPYC).", "HSE06 band edges of a bulk crystal in our DFT code (2 atoms): 4 s on 16 vCPUs (AMD EPYC).", "r²SCAN+rVV10 potentials and edges of a bulk crystal in our DFT code (22 atoms): 9 s on 16 vCPUs (AMD EPYC).", "HSE06 band edges of a bulk crystal in our DFT code (22 atoms): 91 s on 60 vCPUs (AMD EPYC).", "r²SCAN+rVV10 relaxation of a slab in our DFT code, 2 runs (132 to 204 atoms): 991 to 3,983 s each on 16 vCPUs (AMD EPYC, Intel Xeon).", "r²SCAN+rVV10 single point of a slab in our DFT code, 2 runs (132 to 204 atoms): 215 to 2,741 s each on 16 vCPUs (AMD EPYC).", "r²SCAN+rVV10 relaxation of a slab in our DFT code (72 atoms): 76 s on 16 vCPUs (AMD EPYC).", "r²SCAN+rVV10 single point of a slab in our DFT code (72 atoms): 46 s on 16 vCPUs (AMD EPYC)."]}